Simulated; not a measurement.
{"material": "P6₃/mmc Ti(0001) on P6₃mc CdSe(0001)A", "family": "metals on semiconductors and insulators", "design": {"substrate": "CdSe", "film": "Ti", "fit": 1}, "method": "One abrupt interface between two stoichiometric slabs in vacuum, at 0 K, with the film strained to the substrate. Indices are on the axes of each space group's standard setting. Each crystal was relaxed beforehand in r²SCAN+rVV10 in VASP. The learned potential PET-MAD ranked its faces and endings, and with D3 chose the arrangement, and but for magnetic metals and some other magnets set the film's thinning and inner displacements and each slab's far face, which DFT holds as they are. r²SCAN+rVV10 in our DFT code (PAW, 480 eV, dipole correction) relaxed up to 6 Å on each side of the interface, and the same atoms of each slab alone, for up to three pairs of endings. The values are those of the pair with the highest work of separation less the cost of its two cuts, which is the potential's less what the bare slabs gain in DFT. Band edges are those of the unstrained bulk crystals in HSE06, plus any spin–orbit shift from r²SCAN in VASP, lined up by the atoms' potentials in each slab's middle, and followed to the interface along any field there.", "check_against_measurements": {"summary": "The barriers were compared with published measurements on 249 pairs, whatever face was measured and with a pair's two barriers related by its measured gap, and were 0.45 eV off for electrons and 0.53 for holes (root mean square), with the largest misses on wide gaps. Their differences between two substrates under one metal beat predicting none, though for electrons only narrowly without the gaps of over 5 eV, but those between two metals on one substrate didn't: they were 0.44 eV off against 0.38, though 70% of those measured at 0.2 eV or more had the right sign. The works were compared with those of 62 pairs, mostly from liquid drops on ceramics or glass and then raised by 28% (the median by which the solid metals' calculated surface energies exceed their liquids' measured surface tensions), and were 0.76 J/m² too high on average, most of all on nitrides, SiC and diamond, and their differences were worse than predicting none (1.04 against 0.54 J/m²). The dipole is unchecked. Where two metals' barriers were calculated to differ by 0.65 eV or more, the measured difference was typically a third of that, so a ranking of metals is the calculation's, and may not hold in real contacts. The 25 electron barriers that were calculated at 0.6 eV or less, with 1.5 eV or more for holes, were 0.5 eV too low on average. About a fifth of the library was added after this comparison: most of its magnets, ordered alloys and semimetals, every crystal of over 24 atoms, and those with Pr, Nd or a noble gas. Eleven electron barriers with those metals, seven of them Cr's, were then 0.77 eV off, or 0.43 without Cr on BN, which was 2.2 eV too low. Three more were stopped unfinished.", "properties": {"electron barrier": {"bar": "missed, with an error in a change of substrate of 0.63 eV, against a bar of 0.40 and 1.31 for predicting no change", "least_change_taken_as_resolved": "0.65 eV"}, "hole barrier": {"bar": "missed, with an error in a change of substrate of 0.80 eV, against a bar of 0.40 and 1.71 for predicting no change", "least_change_taken_as_resolved": "0.8 eV"}}, "failed": {"a barrier's change between two metals on one substrate": "an error of 0.44 eV, against a bar of 0.40 and 0.38 for predicting no change", "work of separation": "an error in a change of 1.04 J/m², against a bar of 0.45 and 0.54 for predicting no change"}}, "known_limit": "Against measurements of liquid metals on crystals with a gap, this method's works of separation did worse than predicting no change. They are those of ideal, clean faces, and can be many times the measured ones, above all on diamond, SiC and nitrides.", "warnings": ["Nothing tests how far the two crystals would react in time, or whether this interface could be grown. Other faces, endings or oxygen contents can give very different values."], "caution": "Some of these results are doubtful; see the notes after them.", "substrate": {"formula": "CdSe", "space_group": "P6_3mc", "lattice_lengths_A": [4.328, 4.328, 7.049], "face": "(0001)A", "cells_in_the_ending": 4, "outer_planes_before_relaxing": "Cd₃, Se₄ at 0.9 Å", "on_the_relaxed_bare_face": "each element's outermost atom lies at a depth of 0.0 Å for Se and 0.0 Å for Cd", "hse06_gap_eV": 1.46, "r2scan_rvv10_gap_without_spin_orbit_coupling_eV": 1.08, "spin_orbit_coupling_included": true, "bare_ionisation_energy_eV": 5.75, "bare_electron_affinity_eV": 4.29}, "film": {"formula": "Ti", "space_group": "P6_3/mmc", "lattice_lengths_A": [2.93, 2.93, 4.638], "face": "(0001)", "cells_in_the_ending": 1, "outer_planes_before_relaxing": "Ti, Ti at 2.3 Å", "note": "The lattice lengths are the unstrained crystal's, and the bare levels the strained film's.", "bare_work_function_eV": 4.75}, "fit": "9 cells of Ti(0001) on 4 of CdSe(0001)A, with [1-210] along [11-20], in 64.9 Å² and 101 atoms; the film is strained by −1.5% and −1.5% in the plane and +1.0% along its normal", "values": {"electron_barrier_eV": 0.05, "hole_barrier_eV": 1.4, "work_of_separation_J_per_m2": 2.43, "shortest_distance_across_A": 2.4, "interface_dipole_eV": 0.41}, "standard_errors": {"electron_barrier_eV": 0.2, "hole_barrier_eV": 0.2, "interface_dipole_eV": 0.2}, "definitions": {"electron_barrier_eV": "The substrate's conduction edge less the Fermi level.", "hole_barrier_eV": "The Fermi level less the substrate's valence edge.", "work_of_separation_J_per_m2": "The energy to part the interface into two relaxed slabs, with the film still strained.", "shortest_distance_across_A": "The shortest distance between an atom of the substrate and one of the film.", "interface_dipole_eV": "How far joining raises the film's levels against the substrate's, from where a common vacuum level puts them.", "standard_errors": "Rough allowances for tied endings, a field in a slab, charge in r²SCAN's bands or a semimetal's gap on the k-mesh. They aren't statistical, and leave out the method's own error."}, "search": ["the learned potential PET-MAD, with D3's dispersion, relaxed 32 placings of 2 pairs of endings, and has a work of separation of 2.50 J/m² for this one", "CdSe(0001)A is made neutral by a partly filled outer plane, and ends, before relaxing and in 4 cells of its face, in Cd₃, Se₄ at 0.9 Å", "Ti ends, before relaxing and in one cell of its face, in Ti, Ti at 2.3 Å"], "other_endings": ["in the same DFT with CdSe ending in Se, Cd₄ at 2.7 Å, which ranks 0.73 J/m² behind: electron barrier 0.17 eV, hole barrier 1.29 eV, dipole −0.16 eV and work of separation 1.99 J/m², with a bare ionisation energy of 6.20 eV for CdSe and Ti–Se nearest across (its joined cell's furthest atom, of Se, moved 2.42 Å; less sure, for charge in r²SCAN's own bands, a rearranged joined cell and a rearranged bare slab)"], "bonding": "shortest distance across 2.40 Å (Ti–Se, the film's atom first); contacts within 1.17 times their covalent radii and 0.7 Å of both atoms' shortest: Ti–Se 21.6 per nm² at 2.40–3.07 Å, Ti–Cd 12.3 per nm² at 2.85–3.18 Å", "structure": {"cell_A": [[8.657, 0.0, 0.0], [-4.328, 7.497, 0.0], [0.0, 0.0, 48.0]], "symbols": "Cd Se Se Se Se Cd Cd Cd Cd Se Se Se Se Cd Cd Cd Cd Se Se Se Se Cd Cd Cd Cd Se Se Se Se Cd Cd Cd Cd Se Se Se Se Cd Cd Cd Cd Se Se Se Se Cd Cd Cd Cd Se Se Se Se Cd Cd Cd Ti Ti Ti Ti Ti Ti Ti Ti Ti Ti Ti Ti Ti Ti Ti Ti Ti Ti Ti Ti Ti Ti Ti Ti Ti Ti Ti Ti Ti Ti Ti Ti Ti Ti Ti Ti Ti Ti Ti Ti Ti Ti Ti Ti Ti", "substrate_atoms": 56, "positions_from_the_learned_potential_A": [[6.49, 3.73, 7.24], [6.5, 1.34, 8.27], [4.42, 4.94, 8.28], [2.17, 1.25, 8.04], [-0.09, 4.95, 8.26], [2.17, 6.24, 8.94], [4.15, 2.38, 9.24], [-2.16, 6.46, 9.24], [0.19, 2.4, 9.24], [2.16, 6.25, 11.66], [4.32, 2.49, 11.86], [-2.16, 6.26, 11.86], [0.01, 2.49, 11.86], [6.49, 1.25, 12.67], [4.33, 5.0, 12.67], [2.16, 1.25, 12.67], [0.0, 5.0, 12.67], [6.49, 1.25, 15.32], [4.33, 5.0, 15.32], [2.16, 1.25, 15.32], [0.0, 5.0, 15.32], [2.16, 6.25, 16.19], [4.33, 2.5, 16.19], [-2.16, 6.25, 16.19], [0.0, 2.5, 16.19], [2.16, 6.25, 18.84], [4.33, 2.5, 18.84], [-2.16, 6.25, 18.84], [0.0, 2.5, 18.84], [6.49, 1.25, 19.72], [4.33, 5.0, 19.72], [2.16, 1.25, 19.72], [0.0, 5.0, 19.72], [6.49, 1.25, 22.37], [4.33, 5.0, 22.37], [2.16, 1.25, 22.37], [0.0, 5.0, 22.37], [2.16, 6.25, 23.24], [4.33, 2.5, 23.24], [-2.16, 6.25, 23.24], [0.0, 2.5, 23.24], [2.39, 6.2, 25.93], [4.19, 2.52, 25.82], [-1.95, 6.34, 25.91], [-0.26, 2.54, 26.16], [6.08, 1.05, 26.81], [4.67, 4.95, 26.84], [2.03, 1.32, 26.67], [0.22, 5.08, 26.86], [5.24, 1.46, 29.51], [3.93, 6.76, 29.94], [1.91, 1.68, 29.42], [0.63, 5.43, 29.65], [3.53, 4.02, 29.13], [-2.4, 4.95, 29.19], [-0.78, 2.43, 28.99], [3.45, 2.68, 40.76], [3.46, 4.36, 38.57], [3.46, 2.69, 36.18], [3.45, 4.24, 33.84], [3.5, 2.47, 31.46], [4.9, 5.18, 40.76], [-3.76, 6.86, 38.57], [4.9, 5.19, 36.18], [-3.77, 6.8, 33.87], [4.91, 5.09, 31.69], [2.01, 0.19, 40.76], [2.02, 1.86, 38.57], [2.02, 0.19, 36.18], [1.91, 1.78, 33.67], [1.85, 0.06, 31.36], [6.34, 2.68, 40.76], [-2.31, 4.36, 38.57], [6.34, 2.69, 36.18], [-2.33, 4.35, 33.92], [6.35, 2.76, 31.44], [-0.88, 5.18, 40.76], [-0.87, 6.86, 38.57], [-0.87, 5.19, 36.18], [-0.93, 6.93, 33.76], [-0.94, 5.14, 31.62], [4.9, 0.19, 40.76], [4.9, 1.86, 38.57], [4.9, 0.19, 36.18], [5.01, 1.8, 33.71], [4.9, 0.01, 31.46], [0.57, 2.68, 40.76], [0.57, 4.36, 38.57], [0.57, 2.69, 36.18], [0.63, 4.43, 33.8], [0.66, 2.86, 31.4], [2.01, 5.18, 40.76], [2.02, 6.86, 38.57], [2.02, 5.19, 36.18], [1.99, 6.82, 33.86], [2.25, 5.23, 31.56], [7.78, 0.19, 40.76], [-0.87, 1.86, 38.57], [7.79, 0.19, 36.18], [-0.85, 2.06, 33.94], [7.77, 0.52, 31.9]], "relaxed_positions_A": [[6.49, 3.73, 7.24], [6.5, 1.34, 8.27], [4.42, 4.94, 8.28], [2.17, 1.25, 8.04], [-0.09, 4.95, 8.26], [2.17, 6.24, 8.94], [4.15, 2.38, 9.24], [-2.16, 6.46, 9.24], [0.19, 2.4, 9.24], [2.16, 6.25, 11.66], [4.32, 2.49, 11.86], [-2.16, 6.26, 11.86], [0.01, 2.49, 11.86], [6.49, 1.25, 12.67], [4.33, 5.0, 12.67], [2.16, 1.25, 12.67], [0.0, 5.0, 12.67], [6.49, 1.25, 15.32], [4.33, 5.0, 15.32], [2.16, 1.25, 15.32], [0.0, 5.0, 15.32], [2.16, 6.25, 16.19], [4.33, 2.5, 16.19], [-2.16, 6.25, 16.19], [0.0, 2.5, 16.19], [2.16, 6.25, 18.84], [4.33, 2.5, 18.84], [-2.16, 6.25, 18.84], [0.0, 2.5, 18.84], [6.49, 1.25, 19.72], [4.33, 5.0, 19.72], [2.16, 1.25, 19.72], [0.0, 5.0, 19.72], [6.49, 1.25, 22.37], [4.33, 5.0, 22.37], [2.16, 1.25, 22.37], [0.0, 5.0, 22.37], [2.16, 6.25, 23.24], [4.33, 2.5, 23.24], [-2.16, 6.25, 23.24], [0.0, 2.5, 23.24], [2.43, 6.36, 25.91], [4.39, 2.48, 25.82], [-1.98, 6.31, 25.94], [0.12, 2.71, 25.86], [6.58, 1.38, 26.77], [4.55, 4.98, 26.87], [2.19, 1.33, 26.68], [0.27, 5.19, 26.82], [4.88, 1.35, 29.74], [3.84, 6.73, 29.99], [1.72, 1.76, 29.46], [0.48, 5.3, 29.75], [3.44, 3.96, 29.19], [-2.44, 4.7, 29.21], [-1.04, 2.11, 29.22], [3.33, 2.65, 40.88], [3.33, 4.32, 38.69], [3.33, 2.65, 36.31], [3.32, 4.26, 33.94], [3.37, 2.51, 31.64], [4.77, 5.15, 40.88], [-3.88, 6.82, 38.69], [4.77, 5.15, 36.31], [-3.85, 6.76, 33.96], [4.81, 5.08, 31.76], [1.88, 0.15, 40.88], [1.89, 1.82, 38.69], [1.89, 0.15, 36.31], [1.82, 1.74, 33.8], [1.73, 0.07, 31.45], [6.21, 2.65, 40.88], [-2.44, 4.32, 38.69], [6.22, 2.65, 36.31], [-2.45, 4.28, 34.01], [6.16, 2.66, 31.66], [-1.0, 5.15, 40.88], [-1.0, 6.82, 38.69], [-1.0, 5.15, 36.31], [-1.09, 6.87, 33.89], [-1.07, 5.06, 31.75], [4.77, 0.15, 40.88], [4.77, 1.82, 38.69], [4.77, 0.15, 36.31], [4.85, 1.78, 33.93], [4.75, -0.03, 31.71], [0.44, 2.65, 40.88], [0.45, 4.32, 38.69], [0.44, 2.65, 36.31], [0.53, 4.38, 33.9], [0.49, 2.83, 31.57], [1.88, 5.15, 40.88], [1.89, 6.82, 38.69], [1.89, 5.15, 36.31], [1.87, 6.78, 33.99], [2.12, 5.23, 31.67], [7.65, 0.15, 40.88], [-1.0, 1.82, 38.69], [7.66, 0.15, 36.31], [-0.96, 2.01, 34.02], [7.66, 0.44, 31.99]], "largest_force_eV_per_A": 0.047}, "notes_on_the_results": {"warnings": ["Alone, the slab of CdSe carries a field, by which its bare levels were moved 0.18 eV.", "CdSe's bare levels, and so the dipole, are those of its partly filled plane, and may be far from a real surface's. So may the line-up, where the crystals hardly bond.", "The Fermi level has reached r²SCAN's own conduction band, whose carriers hold it back, so the barriers are less sure. The edges are read just behind the relaxed atoms.", "The joined cell has rearranged, moving an atom of Cd in CdSe by 2.0 Å, and another search could end elsewhere."]}, "run_times": ["structure search with the learned potential PET-MAD and D3 (101 atoms): 214 s on 16 vCPUs (AMD EPYC).", "r²SCAN+rVV10 potentials and edges of a bulk crystal in our DFT code (4 atoms): 6 s on 16 vCPUs (AMD EPYC).", "HSE06 band edges of a bulk crystal in our DFT code (4 atoms): 26 s on 16 vCPUs (Intel Xeon).", "r²SCAN+rVV10 relaxation of a slab in our DFT code, 5 runs (45 to 101 atoms): 28 to 345 s each on 16 vCPUs (AMD EPYC, Intel Xeon).", "r²SCAN+rVV10 single point of a slab in our DFT code, 5 runs (45 to 101 atoms): 13 to 687 s each on 16 vCPUs (AMD EPYC, Intel Xeon)."]}